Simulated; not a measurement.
{"reaction": "WHCl5 + BH3 → WH2Cl4 + BH2Cl", "what": "Exchange of ligands in the gas: Cl on W changes places with H on the B of BH3.", "about": "One reaction of two uncharged molecules in the gas. The first is a precursor for atomic layer or chemical vapour deposition, a fragment of one or the product of its earlier exchanges, and the other a co-reactant, etchant, by-product or radical that it may meet. Such reactions run where doses overlap, and are only analogues of those on a surface. The reaction was listed by rule, so the same pair may react faster in another way, and its molecules may never have been made. Each is taken as a monomer, though some, such as BH3 and many of Al's, dimerise. Formulas show which atoms are joined, and no multiple bonds.", "method": {"program": "PySCF 2.15.1, in Gaussian basis sets with density fitting. Elements beyond Kr have scalar-relativistic core potentials, and lighter ones no relativity.", "search": "The learned potential OrbMol-v2 searched each molecule's shapes, conformers and spins. It sought the path from random guesses with the bonds half made, and by drawing the free molecules together, and followed each saddle down on both sides. Isomers of one complex are taken to interconvert freely.", "structures": "The lowest few forms of each molecule and the lowest path's saddles were relaxed in ωB97X-D3(BJ), in def2-TZVP with def2-SVP on C and H. So were that path's intermediates, and the reactants' complex and the deepest one where the potential binds them by over 34 kJ/mol, in one whole spin. That functional also gave the harmonic vibrations (by finite differences), the dipoles, the Mayer bond orders and the Hirshfeld charges, whose free atoms are spherical, spin-restricted Hartree–Fock ones. A structure that is marked as repeated is ωB97X-V's instead, as are its vibrations.", "energies": "Single points on those structures in def2-TZVPD, with no counterpoise correction. ωB97M-V is the main method, and each molecule has the spin that is lowest in it. Open shells are unrestricted, and so is a singlet saddle, pair's complex or molecule with a partly filled d shell, where ωB97X-D3(BJ) finds that lower. Those states were tested for stability only in that functional, from which the others start. The d⁰ molecules of Cr, Ru and Os were tested too, unless a doubt says otherwise, but are taken as open shells only where all four functionals prefer that by 8 kJ/mol or more, since exact exchange favours it. Other singlet molecules are restricted and untested. r²SCAN has no exact exchange, and usually puts barriers too low. Spin–orbit coupling is left out, but for the levels of free O, OH and halogen atoms, which are from separate first-order PBE0 runs in our DFT code.", "CCSD(T)": "On restricted Hartree–Fock orbitals with a frozen core, in def2-TZVPP, plus MP2's change on going to def2-QZVPP. It isn't extrapolated to a complete basis. Transition metals' outer s and p shells, and the d shells of Ga to Br and In to I, are correlated in these valence bases with no counterpoise correction, which overbinds their saddles and complexes (by up to 26 kJ/mol, or 39%, in a few tests in MP2).", "thermal_terms": "Ideal gases at 1 bar, of rigid rotors with unscaled harmonic vibrations, each in one conformer. The entropy of modes under about 100 cm⁻¹ is damped by Grimme's formula. All the methods share these terms.", "rates": "Transition-state theory from the free reactants over each saddle, with Eckart's tunnelling. That is in series with their meeting, as hard spheres 5 Å across, and with the products' parting, by detailed balance with such a meeting (or for a single product, with its falling apart at kT/h). They're forward rates, in the limit of high pressure, with any complex in a steady state. An error of 10 kJ/mol changes one eightfold at 300 °C. The shared entropies' error can be tenfold too, and isn't in the spread."}, "known_errors": ["Against measurements on small molecules, ωB97M-V missed three of our five marks. Its reaction enthalpies are off by 7 kJ/mol on average (8%) in 27 cases with no transition metal, which passed, and by 20 (24%) in 14 with one, which missed. Its 16 rates of abstraction are off threefold on average, which passed. Its 12 other rates are off twentyfold, and their changes between like cases by 106%, which missed. The worst are its only two of transition metals: Ti(NMe2)4 with NH3 is ten million times too slow, for no known reason, and Fe(CO)4 with H2, which changes spin, 20,000 times too fast. Its 20 activation energies are off by 7 kJ/mol (42%), which missed. In that order CCSD(T), which lacks that Ti case, is off by 6%, 16%, elevenfold, eightfold and 21%. Four more cases have no calculated rate. Nearly all the rates are of silanes and germanes, and none is of Mo, W, Ru, Rh or Ir, nor of an exchange between centres, a silylation, an addition to an oxo or a transfer of O.", "In 47 random cases with a rate, most of them small, a separate search from other random starts gave one over ten times higher in 1 (2%), by 300,000 times, and over ten times lower in 2.", "DFT refines only the potential's lowest saddle for a stage, unless that fails. "], "molecules": {"WHCl5": {"spin": "singlet", "reacting_bonds": ["W–Cl 2.28 Å, order 1.12"], "charges_e": ["W +0.53"], "dipole_D": 0.9, "symmetry_number": 1}, "BH3": {"spin": "singlet", "reacting_bonds": ["B–H 1.20 Å, order 0.98"], "charges_e": ["B +0.18"], "dipole_D": 0.0, "symmetry_number": 6}, "WH2Cl4": {"spin": "singlet", "reacting_bonds": ["W–H 1.66 Å, order 0.90"], "charges_e": ["W +0.48"], "dipole_D": 0.08, "symmetry_number": 2}, "BH2Cl": {"spin": "singlet", "reacting_bonds": ["B–Cl 1.74 Å, order 1.32"], "charges_e": ["B +0.17"], "dipole_D": 0.64, "symmetry_number": 2}}, "reaction_enthalpy_at_298_K_kJ_mol": {"ωB97M-V": -72.7, "PW6B95-D3(BJ)": -63.6, "PBE0-D3(BJ)": -66.5, "r²SCAN-D4": -59.5, "CCSD(T)": -71.9, "range": "13.2 kJ/mol, 20% of their mean size", "signs": "agree"}, "of_which_zero_point_kJ_mol": 3.1, "reaction_entropy_at_298_K_J_mol_K": 14.8, "ωB97M-V_reaction_free_energy_at_1_bar_kJ_mol": {"100 °C": -78.3, "200 °C": -79.7, "300 °C": -81.0, "400 °C": -82.4}, "paths": [{"whole_spin": "singlet", "tries": 192, "path": "The lowest that one search found. A lower one may exist.", "another_search": "Those tries were in two searches, of which the other gave a path that DFT didn't confirm whole.", "stages": [{"no_barrier": "On the potential the free reactants can fall together into an intermediate with both the old and the new bonds with no barrier. ωB97X-D3(BJ) single points at 19 places on that approach, from +4 to -126 kJ/mol over those molecules in their lowest spins, show none over 4 kJ/mol, though one between two of them wouldn't show, and that functional and basis tend to bind more than ωB97M-V does."}, {"repeated": "So it was repeated in ωB97X-V, which gave any structure and vibrations here. ", "saddle_between": "an intermediate with both the old and the new bonds and the products' complex, by descents in DFT", "imaginary_mode_cm-1": "91i", "enthalpy_over_the_free_reactants_at_298_K_kJ_mol": {"ωB97M-V": -68.0, "PW6B95-D3(BJ)": -69.0, "PBE0-D3(BJ)": -76.6, "r²SCAN-D4": -69.8, "CCSD(T)": -64.6, "range": "12.0 kJ/mol, 17% of their mean size", "signs": "agree"}, "of_which_zero_point_kJ_mol": 9.3, "entropy_at_298_K_J_mol_K": -150.9, "parting": ["W–Cl 3.36 Å, order 0.17", "B–H 1.63 Å, order 0.18"], "forming": ["W–H 1.71 Å, order 0.71", "B–Cl 1.79 Å, order 1.12"], "other_bonds_between_the_two": ["W–B 3.11 Å, order 0.12"], "charge_on_the_first_reactants_atoms_e": 0.08, "structure_Å": "W 0.00 0.00 0.00; Cl 0.10 1.56 -1.67; Cl -1.09 -2.53 1.93; Cl 1.97 1.01 0.65; Cl -2.03 0.60 0.74; Cl -0.38 -1.66 -1.46; H 1.00 -1.22 0.54; B -0.12 -1.31 2.82; H 1.03 -1.57 3.02; H 0.17 -0.16 1.70; H -0.73 -0.51 3.46"}], "lowest_complexes_found": [{"what": "an intermediate with both the old and the new bonds", "enthalpy_over_the_free_reactants_at_298_K_kJ_mol": {"ωB97M-V": -129.8, "PW6B95-D3(BJ)": -133.9, "PBE0-D3(BJ)": -141.0, "r²SCAN-D4": -132.7, "range": "11.2 kJ/mol, 8% of their mean size", "signs": "agree"}, "entropy_at_298_K_J_mol_K": -165.6, "parting": ["W–Cl 2.46 Å, order 0.54", "B–H 1.40 Å, order 0.34"], "forming": ["W–H 1.80 Å, order 0.49", "B–Cl 1.87 Å, order 0.85"], "other_bonds_between_the_two": ["W–B 2.60 Å, order 0.27"], "charge_on_the_first_reactants_atoms_e": 0.12}, {"what": "the reactants' complex", "enthalpy_over_the_free_reactants_at_298_K_kJ_mol": {"ωB97M-V": -33.7, "PW6B95-D3(BJ)": -39.4, "PBE0-D3(BJ)": -44.6, "r²SCAN-D4": -42.9, "range": "10.9 kJ/mol, 27% of their mean size", "signs": "agree"}, "entropy_at_298_K_J_mol_K": -134.2, "parting": ["W–Cl 2.42 Å, order 0.79", "B–H 1.21 Å, order 0.97"], "forming": ["W–H 3.64 Å, order 0.00", "B–Cl 2.12 Å, order 0.53"], "charge_on_the_first_reactants_atoms_e": 0.32}]}], "rates": {"caution": "Some of these results are doubtful; see the notes after them.", "°C": [100, 200, 300, 400], "log10_rate_constant_cm3_per_molecule_and_s": {"ωB97M-V": [-9.2, -9.2, -9.2, -9.3], "PW6B95-D3(BJ)": [-9.2, -9.2, -9.1, -9.2], "PBE0-D3(BJ)": [-9.2, -9.2, -9.1, -9.1], "r²SCAN-D4": [-9.2, -9.2, -9.1, -9.2], "CCSD(T)": [-9.2, -9.2, -9.2, -9.4], "range": [0.0, 0.0, 0.1, 0.3]}, "ωB97M-V_log10_chance_per_collision": [0.0, 0.0, 0.0, -0.2], "ωB97M-V_limited_at_300_°C_by": "the reactants' meeting, so this is only a ceiling, and the need to line up can make the real rate far lower", "ωB97M-V_tunnelling_factor_at_the_highest_saddle": [1.0, 1.0, 1.0, 1.0], "notes_on_the_results": {"caution": ["The other search's path has no rate, and may lie lower."]}}, "doubts": ["Some of these results are doubtful; see the notes after them."], "notes_on_the_results": {"doubts": ["Its highest saddle lies below the free reactants in electronic energy, where transition-state theory overstates the rate.", "The other search's path has no rate, and may lie lower."]}, "run_times": ["search over shapes, conformers and spins, with the learned potential OrbMol-v2, 4 runs (4 to 7 atoms): 12 to 24 s each on 4 vCPUs (AMD EPYC).", "ωB97X-D3(BJ) relaxations and vibrations, and single points in four functionals, in PySCF, 3 runs (7 atoms): 395 to 561 s each on 8 vCPUs (AMD EPYC).", "ωB97X-D3(BJ) relaxations and vibrations, and single points in four functionals, in PySCF, 2 runs (4 atoms): 14 to 18 s each on 4 vCPUs (AMD EPYC).", "search for a reaction's path, with the learned potential OrbMol-v2, 2 runs (11 atoms): 288 to 479 s each on 16 vCPUs (AMD EPYC).", "ωB97X-D3(BJ) single points along a path, in PySCF, 2 runs (11 atoms): 592 to 603 s each on 8 vCPUs (AMD EPYC).", "ωB97X-D3(BJ) saddle search and vibrations, and single points in four functionals, in PySCF, 2 runs (11 atoms): 3,885 to 10,540 s each on 8 vCPUs (AMD EPYC).", "ωB97X-V saddle search and vibrations, and single points in four functionals, in PySCF (11 atoms): 2,032 s on 32 vCPUs (AMD EPYC).", "ωB97X-D3(BJ) relaxation of a complex, its vibrations, and single points in four functionals, in PySCF, 4 runs (11 atoms): 792 to 1,504 s each on 8 vCPUs (AMD EPYC, Intel Xeon).", "CCSD(T) in a triple-zeta basis, and MP2 in that and a quadruple-zeta one, in PySCF, 2 runs (7 to 11 atoms): 1,155 to 2,389 s each on 16 vCPUs (AMD EPYC).", "CCSD(T) in a triple-zeta basis, and MP2 in that and a quadruple-zeta one, in PySCF, 2 runs (4 atoms): 5 to 42 s each on 4 vCPUs (AMD EPYC).", "search for forms with the ligands in other places, with the learned potential OrbMol-v2 (7 atoms): 40 s on 4 vCPUs (Intel Xeon).", "CCSD(T) in a triple-zeta basis, and MP2 in that and a quadruple-zeta one, in PySCF (7 atoms): 568 s on 8 vCPUs (AMD EPYC)."]}